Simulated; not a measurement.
{"property": "ideal shear strength", "host": "Pd", "host_structure": "fcc", "load": "shear on (1 1 1) along [1 -1 0]", "series": ["Ideal strengths of fcc Pd", "The ideal strength of fcc crystals in shear on (1 1 1) along [1 -1 0]"], "definition": "The crystal's (1 1 1) planes, whose normal is z, are sheared evenly towards [1 -1 0], which is x, with its atoms and the other five stresses relaxed. The ideal strength is the first peak of the true stress against the engineering strain, along a path that keeps the cell's periodicity and the symmetry that the load leaves. It is an upper bound for a crystal with no defects, and real ones usually fail far below it.", "method": "r²SCAN, PBEsol and RPBE each relaxed the crystal and followed its own path, in VASP 6.6.1 (a patched build), in a cell of 1 atom with 19,683 k-points and Methfessel–Paxton smearing of 0.16 eV. All values are from plane waves to 600 eV and the PAW dataset Pd_sv_GW. Stresses were corrected for the basis's Pulay stress. An optimiser of ours relaxed whatever the load's symmetry leaves free, until what was left should change the stress by about 1% or 0.02 GPa, though a point, even the peak, can be some 6% high where the crystal is about to give way. The highest point was then nudged, within that symmetry, and relaxed again more tightly. A fall of under 2% or 0.12 GPa isn't counted as a peak. The peak is the highest calculated point, so its strain can be off by half a step, and its stress can be about 2% low. The runs had no spin, and at the highest stress a start from parallel moments found no lower state. r²SCAN's path was tested near its highest stress, and further back if it was unstable there. The test took the phonons by finite displacements (Phonopy), at the 32 wavevectors of a supercell of 32 atoms with 168 k-points, and long waves in every direction from the elastic constants under that stress. It misses instabilities at other wavevectors, and any that has healed by that strain. Wavevectors are in the conventional cell's reciprocal vectors. There is no spin–orbit coupling, zero-point motion or temperature.", "known_errors": "On the cases calculated so far, the main method missed its check against published measurements, most of them taken from abstracts or at second hand: a crystal's lowest limit in shear differed from the stress at an indenter's first pop-in by 38% (1.9 GPa) at the median of 22 crystals, and was the higher in 12, and the order was right in 83% of the pairs whose measurements differ by over 30%. In a sample of cases, a finer k-mesh with less smearing moved most peaks by under 1%, but several metals' by up to 7%. Where a curve pauses, the mesh can also decide whether that pause counts as the first peak, and so change the value severalfold. Single points in a second code, our DFT code, on the same structures gave most peak stresses within 2%, and all over 1 GPa within 6%. A metal's first slope is less certain than its peak. ", "doubts": ["r²SCAN gives the unstrained Pd moments of up to 0.46 μB, which lower it by 13 meV an atom. It isn't a ferromagnet, so that was taken as the functional's error, and its own atoms were given no moments."], "peak_stress_GPa": {"r2SCAN": 2.17, "PBEsol": 2.84, "RPBE": 2.0}, "agreement": "The methods span 0.84 GPa, or 36% of their mean size.", "strain_at_the_peak_percent": {"r2SCAN": 17.5, "PBEsol": 16.5, "RPBE": 17.5}, "how_the_path_ends": {"r2SCAN, PBEsol and RPBE": "The stress passes through a smooth peak."}, "earlier_instability": "In r²SCAN no tested phonon or long wave is clearly unstable at a strain of 15.8%, where the stress is 98% of its highest.", "peak_stress_over_modulus_under_this_load_r2SCAN": 0.076, "unstrained_crystal": {"space_group": "Fm-3m (225)", "conventional_cell_to_which_the_indices_refer": {"r2SCAN": {"a_ang": 3.91}, "PBEsol": {"a_ang": 3.876}, "RPBE": {"a_ang": 3.979}}, "modulus_under_this_load_from_the_elastic_constants_r2SCAN_GPa": 28.6, "the_same_from_a_parabola_through_the_path's_first_three_points_r2SCAN_GPa": 30.0, "structure_r2SCAN": {"cell_ang": [[-1.382, -0.798, 2.257], [1.382, -0.798, 2.257], [0.0, 1.596, 2.257]], "atoms_ang": ["Pd 0.000 0.000 0.000"]}}, "path_r2SCAN": {"columns": ["strain_percent", "stress_GPa", "energy_meV_per_atom", "volume_change_percent", "strain_along_z_percent", "the_Pd–Pd_bond_that_stretches_most_ang"], "rows": ["0.0 | 0.0 | 0.0 | 0.0 | 0.0 | 2.765", "1.4 | 0.39 | 0.2 | 0.0 | 0.0 | 2.779", "3.5 | 0.89 | 1.5 | 0.0 | 0.1 | 2.805", "7.0 | 1.28 | 5.3 | 0.1 | 0.3 | 2.852", "7.9 | 1.32 | 6.5 | 0.2 | 0.3 | 2.864", "8.8 | 1.37 | 7.6 | 0.2 | 0.3 | 2.876", "10.5 | 1.5 | 10.0 | 0.3 | 0.4 | 2.901", "14.0 | 1.92 | 15.8 | 0.4 | 0.5 | 2.954", "15.8 | 2.12 | 19.2 | 0.5 | 0.6 | 2.982", "16.6 | 2.16 | 21.1 | 0.5 | 0.6 | 2.995", "17.5 | 2.17 | 22.9 | 0.5 | 0.6 | 3.01", "19.2 | 2.11 | 26.7 | 0.6 | 0.6 | 3.04", "21.0 | 1.84 | 30.0 | 0.7 | 0.7 | 3.073"]}, "tests_of_stability_r2SCAN": {"columns": ["strain_percent", "lowest_phonon", "stiffness_of_the_softest_long_wave_GPa"], "rows": ["15.8 | 1.67 THz at q = (0.5, 0.5, 0.5) | 7.0"]}, "path_PBEsol_strain_percent_and_stress_GPa": "0.0 0.0; 1.4 0.51; 3.5 1.21; 7.0 1.97; 10.5 2.33; 14.0 2.67; 16.5 2.84; 17.5 2.82; 18.4 2.75; 19.2 2.62; 21.0 2.3", "path_RPBE_strain_percent_and_stress_GPa": "0.0 0.0; 1.4 0.37; 3.5 0.87; 7.0 1.38; 10.5 1.62; 14.0 1.85; 16.8 1.99; 17.5 2.0; 18.4 1.96; 19.2 1.89; 21.0 1.69", "at_the_highest_stress_r2SCAN": {"space_group": "P-1 (2)", "stresses_xx_yy_zz_yz_xz_xy_GPa_tension_positive": [-0.01, 0.0, 0.0, -0.01, 2.17, -0.01], "bonds_in_the_cell_with_their_lengths_unstrained_and_here_ang": ["1 Pd–Pd: 2.76 to 3.01", "1 Pd–Pd: 2.76 to 2.88", "1 Pd–Pd: 2.76 to 2.73", "2 Pd–Pd: 2.76 to 2.71", "1 Pd–Pd: 2.76 to 2.69"], "structure": {"cell_ang": [[-1.021, -1.018, 2.27], [1.693, -1.018, 2.27], [0.513, 1.42, 2.27]], "atoms_ang": ["Pd 0.000 0.000 0.000"]}}, "run_times": ["r²SCAN relaxation of the crystal, in VASP (1 atoms): 197 s on 16 vCPUs (AMD EPYC).", "r²SCAN relaxations along the path, in VASP, 9 runs (1 atoms): 859 to 2,525 s each on 16 vCPUs (AMD EPYC, Intel Xeon).", "r²SCAN single point at the peak, and a trial of moments, in VASP (1 atoms): 5,424 s on 16 vCPUs (AMD EPYC).", "r²SCAN phonons and stiffness of the unstrained crystal, in VASP (32 atoms): 3,140 s on 32 vCPUs (Intel Xeon).", "r²SCAN phonons and stiffness of the strained crystal, in VASP (32 atoms): 17,056 s on 32 vCPUs (Intel Xeon).", "PBEsol relaxation of the crystal, in VASP (1 atoms): 32 s on 16 vCPUs (AMD EPYC).", "PBEsol relaxations along the path, in VASP, 3 runs (1 atoms): 1,346 to 1,838 s each on 16 vCPUs (AMD EPYC).", "RPBE relaxation of the crystal, in VASP (1 atoms): 26 s on 16 vCPUs (AMD EPYC).", "RPBE relaxations along the path, in VASP, 4 runs (1 atoms): 1,246 to 1,575 s each on 16 vCPUs (AMD EPYC)."]}